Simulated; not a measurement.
{"property": "local vibrational modes of a defect", "host": "monoclinic HfO₂", "formula": "HfO2", "defect": "C on a site of O paired with Sr on a site of Hf", "symbol": "C_O–Sr_Hf", "charge": "+4", "space_group_of_the_host": "P2_1/c", "series": ["Local modes of C on a site of O paired with another defect, in monoclinic HfO₂", "Local modes of C_O–Sr_Hf in monoclinic HfO₂, by charge", "Local modes of C_O–Sr_Hf(+4) across hosts"], "method": "Every value is calculated by DFT, and not measured, in the plane-wave PAW program VASP 6.6.1, and is in the meta-GGA r²SCAN unless it's under another method's name. The cell has 96 sites, on the lattice of r²SCAN in our DFT code, with one mean-value k-point, a cutoff of 500 eV and the PAW files C_GW_new, Hf_sv_GW, O_GW_new and Sr_sv_GW. Its charge has a uniform background, and its forces no correction for that. Each run began with a rough one in PBEsol, from neutral atoms, whose mismatch in charge can set off a BRMIX warning there. The form and spin that it starts from were the lowest at this charge in HSE06, in a search of many sites, shapes and spins in our DFT code, on an earlier build, in which this charge is stable for some Fermi levels. That leaves out states whose carrier spreads into the host's bands. Such a search misses a lower form in about 4% of cases. r²SCAN relaxed that start, and moved the light atom (C#1) by ±0.02 Å along three axes. The other force constants began as the perfect supercell's in r²SCAN, with guessed springs for new bonds. Those that a local mode needs were then calculated, by further moves along it, until at least 95% of it lay along calculated moves. That analysis is by our own code. To compare methods, the screened hybrid HSE06 and the GGAs PBEsol and RPBE were each set to relax the defect in that cell, and to move it there along the highest of those modes, up to three (only the highest of a degenerate set), allowing for a small change in their shape. All keep that one lattice. Each method's own would change its values. There is no dispersion term, spin–orbit coupling, temperature or zero-point expansion of the lattice.", "lab_check": "For modes of heavier atoms, r²SCAN passed a check against 45 measured lines in semiconductors, with none in an oxide. It found no mode for one. Its harmonic values of the rest were 2.0% off on average and 9% at worst, and its changes between defects in one host were 8% off, with the right sign in 269 of the 270 that were over 3%. HSE06 was about 2% off, and PBEsol and RPBE 3 to 4% too low. Over both H and heavier atoms, 45 isotope shifts were 4.6% off. Most of the measured lines were read in abstracts, reviews and tables, and no mode in a gap of the host's bands was among them.", "known_error": "In 95 defects in oxides, nitrides and other crystals with wide gaps, a cell of about twice this size changed local modes by 0.5% on average and 2.6% at most, but for one that relaxed otherwise. A 2×2×2 k-mesh changed those of about 120 defects by 0.2% on average and 3% at most. Harder PAW files at 950 eV changed 115 defects' modes by 0.5% on average and 7% at most. Moving every atom changed three defects' by at most 0.2%. A mode near a band's edge can count as local in one cell and not in another, and one can be missed if it's weakly localised, above all in a gap, or if it lies mostly on a displaced neighbour. Under 1,000 cm⁻¹ HSE06's values, which come from its forces, are now and then rough. ", "definitions": "A local mode here lies outside the perfect crystal's phonon bands (over 1% above their top, or in a gap and 2.5% clear of them), and has at least 30% of its kinetic energy on the light atoms and their neighbours. The defect's other atoms may have modes of their own, which are given apart, and only where they were calculated and lie over 2% above the bands. The point group is that of the atoms within about 3 Å of the defect, to 0.05 Å. Modes that it makes degenerate are given as one, at their mean, since the cell's shape and its k-points can split them, and can lower the point group too. Wavenumbers are harmonic unless they're called anharmonic, and are for each element's commonest isotope. Whether a mode shows in infrared absorption or Raman scattering isn't calculated. A light atom's force constants and own wavenumbers are with every other atom held, along its three principal axes, and aren't lines of a spectrum. Its quartiles are those of the wavenumbers among which its kinetic energy along that axis is shared once all atoms move. Inside the host's bands these are rough, since they rest mostly on the perfect crystal's force constants, and are no sharp lines. A small v is a vacancy.", "structure_in_r²SCAN": {"shape": "One C lies between the sites, with 3 O at 1.28 to 1.29 Å and 1 Hf at 2.43 Å. One Sr lies 0.59 Å from a 7-fold site of Hf, with 9 O at 2.23 to 3.09 Å and 1 C at 2.85 Å. A 3-fold site of O is empty, 3.21 Å from the C and 1.60 Å from the Sr. Those two atoms are 2.85 Å apart.", "point_group": "C1", "atoms_Å": {"C#1": "0.000 0.000 0.000", "O#2": "-0.203 -0.745 1.019", "O#3": "0.084 -0.550 -1.159", "O#4": "0.283 1.257 0.034", "Hf#5": "2.069 0.528 -1.157", "Sr#6": "-0.977 -2.607 -0.622"}, "largest_force_left_eV/Å": 0.009}, "electrons_in_r²SCAN": {"net_spin_μB": 0, "least_gap_within_one_spin_at_the_k_point_eV": 3.76, "energies_of_other_net_spins_above_it_unrelaxed_eV": {"2 μB": 4.13}}, "top_of_the_host's_phonon_bands_in_r²SCAN": "820 cm⁻¹, from the force constants of a perfect cell of 144 sites. Those lack the long-range field of the longest longitudinal optical waves, which may lie higher, or in a gap. Without that field a gap among the optical bands can also close, and a mode in it then isn't listed.", "local_modes": [{"r²SCAN_wavenumber_cm⁻¹": 1490, "degeneracy": 1, "lies": "82% above the host's phonon bands", "motion": "It mainly stretches O#2–C#1.", "shares_of_its_kinetic_energy": {"C#1": 0.74, "O#2": 0.17, "O#3": 0.05, "O#4": 0.04}, "moves_for_a_longest_of_1": {"C#1": "0.23 0.53 -0.81", "O#2": "-0.07 -0.23 0.33", "O#3": "-0.01 0.05 0.22", "O#4": "-0.04 -0.19 0.03"}, "changes_of_bonds_with_those_moves": {"C#1–O#2": 1.41, "C#1–O#3": -0.74, "C#1–O#4": -0.74, "C#1–Hf#5": -0.71}, "isotopes_in_r²SCAN": [{"change": "¹³C in place of ¹²C at C#1", "wavenumber_cm⁻¹": 1447, "shift_cm⁻¹": -43.0}, {"change": "¹⁸O in place of ¹⁶O at O#2", "wavenumber_cm⁻¹": 1477, "shift_cm⁻¹": -13.2}], "by_method_cm⁻¹": {"r²SCAN": 1490, "HSE06": 1542, "PBEsol": 1471, "RPBE": 1456, "r²SCAN with harder PAW files at 950 eV": 1493}, "methods'_range_as_%_of_their_mean": 5.7}, {"r²SCAN_wavenumber_cm⁻¹": 1426, "degeneracy": 1, "lies": "74% above the host's phonon bands", "shares_of_its_kinetic_energy": {"C#1": 0.72, "O#3": 0.15, "O#4": 0.12}, "moves_for_a_longest_of_1": {"C#1": "0.08 0.83 0.55", "O#2": "0.00 -0.07 -0.02", "O#3": "0.00 -0.21 -0.34", "O#4": "-0.06 -0.35 -0.07"}, "changes_of_bonds_with_those_moves": {"C#1–O#3": 1.24, "C#1–O#4": -1.19}, "isotopes_in_r²SCAN": [{"change": "¹³C in place of ¹²C at C#1", "wavenumber_cm⁻¹": 1386, "shift_cm⁻¹": -39.8}], "by_method_cm⁻¹": {"r²SCAN": 1426, "HSE06": 1476, "PBEsol": 1404, "RPBE": 1397, "r²SCAN with harder PAW files at 950 eV": 1427}, "methods'_range_as_%_of_their_mean": 5.6}, {"r²SCAN_wavenumber_cm⁻¹": 1089, "degeneracy": 1, "lies": "33% above the host's phonon bands", "motion": "It's mostly a motion of other atoms, with under a tenth of its kinetic energy on C#1.", "shares_of_its_kinetic_energy": {"O#4": 0.34, "O#3": 0.33, "O#2": 0.31}, "moves_for_a_longest_of_1": {"C#1": "-0.13 -0.03 -0.07", "O#2": "-0.20 -0.47 0.81", "O#3": "0.03 -0.45 -0.87", "O#4": "0.22 0.96 0.17"}, "changes_of_bonds_with_those_moves": {"C#1–O#2": 0.97, "C#1–O#3": 0.91, "C#1–O#4": 1.05}, "by_method_cm⁻¹": {"r²SCAN": 1089, "HSE06": 1122, "PBEsol": 1065, "RPBE": 1060, "r²SCAN with harder PAW files at 950 eV": 1092}, "methods'_range_as_%_of_their_mean": 5.7}, {"r²SCAN_wavenumber_cm⁻¹": 850, "degeneracy": 1, "lies": "4% above the host's phonon bands, but so near them that the longest longitudinal optical waves, which the cell lacks, may reach it", "shares_of_its_kinetic_energy": {"C#1": 0.68, "O#3": 0.1, "O#2": 0.09, "O#4": 0.08}, "moves_for_a_longest_of_1": {"C#1": "-0.99 0.14 -0.05", "O#2": "0.25 -0.17 0.10", "O#3": "0.29 0.13 0.08", "O#4": "0.25 -0.12 -0.09"}, "changes_of_bonds_with_those_moves": {"C#1–O#2": 0.1, "C#1–Hf#5": 0.8}, "isotopes_in_r²SCAN": [{"change": "¹³C in place of ¹²C at C#1", "wavenumber_cm⁻¹": 829, "shift_cm⁻¹": -21.6}]}], "light_atoms_in_r²SCAN": [{"atom": "C#1", "neighbours_Å": {"O#2": 1.279, "O#3": 1.285, "O#4": 1.289, "Hf#5": 2.429}, "principal_axes": [{"axis": "0.27 0.57 -0.78", "force_constant_eV/Å²": 75.0, "own_wavenumber_cm⁻¹": 1304, "quartiles_cm⁻¹": [850, 1490, 1490]}, {"axis": "-0.06 -0.80 -0.60", "force_constant_eV/Å²": 66.3, "own_wavenumber_cm⁻¹": 1225, "quartiles_cm⁻¹": [670, 1430, 1430]}, {"axis": "0.96 -0.21 0.18", "force_constant_eV/Å²": 25.1, "own_wavenumber_cm⁻¹": 754, "quartiles_cm⁻¹": [680, 850, 850]}]}], "bonds_by_method_Å": {"mean from C#1 to O#2, O#3 and O#4": {"r²SCAN": 1.284, "HSE06": 1.278, "PBEsol": 1.291, "RPBE": 1.294, "r²SCAN with harder PAW files at 950 eV": 1.283}}, "host_crystal": {"primitive_cell_Å": ["5.1136 0.0000 -0.0068", "0.0000 5.1816 0.0000", "-0.8647 0.0000 5.2237"], "supercell_matrices": {"96 sites": [[0, 0, -2], [2, 0, 1], [-1, -2, 0]]}}, "run_times": ["r²SCAN relaxation, force constants and local modes, in VASP, in the small cell (96 atoms): 5,575 s on 16 vCPUs (Intel Xeon).", "HSE06 relaxation and displacements, in VASP, in the small cell (96 atoms): 7,548 s on 32 vCPUs (Intel Xeon).", "PBEsol relaxation and displacements, in VASP, in the small cell (96 atoms): 2,170 s on 16 vCPUs (AMD EPYC).", "RPBE relaxation and displacements, in VASP, in the small cell (96 atoms): 2,053 s on 16 vCPUs (AMD EPYC).", "r²SCAN relaxation and displacements, in VASP, in the small cell, with harder PAW files at 950 eV (96 atoms): 12,096 s on 16 vCPUs (AMD EPYC).", "r²SCAN single point at another spin, in VASP, in the small cell (96 atoms): 262 s on 32 vCPUs (AMD EPYC)."]}